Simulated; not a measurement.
{"series": "Thermal ALD from RuF5 and Al(CH3)3 and then H2", "what_changes": "the film or its face", "about": "These values are gathered from the members' own records, and the series may have further members that aren't given here. A pair of members is compared in the methods that have both. The methods disagree on it if two put it in opposite orders, each by more than any stated margin, and it's otherwise too close to tell if one is within that margin. Signs are counted likewise. A percentage is null where the mean size is within the margin. Agreement between methods doesn't show that they're right.", "quantities": [{"quantity": "the lowest temperature at which the film grows, limited or not, in K", "methods_and_checks": ["Our own mean-field simulations of thermal ALD on one face of the film, every 25 °C from 50 to 650 °C, with rate constants from plane-wave DFT: rev-vdW-DF2's structures and vibrations, and each functional's single points. Doses are 10 Pa of the precursor for 2 s and 100 Pa of each co-reactant for 10 s. optB88-vdW is close kin to rev-vdW-DF2, and RPBE has no dispersion, which can give a molecule a false barrier to landing. The model has only the film's own surface and buries free carbon only where a quantity says so, so it can miss the decomposition that ends a real window. It assumes that by-products never return, so that an uphill cycle can run, that a dose of Si or B limits itself, and that just one layer of a compound film can react in a cycle, and mixes freely. It also assumes that H and a co-reactant's own species don't crowd the precursor's, though in DFT's layers they do. Many windows rest on that, so a note gives rev-vdW-DF2's value with shared crowding where it differs. Each cycle has its own list of steps, whose choice can change a carbon-bearing precursor's growth hundreds of times, and decide whether there is any. A full layer can jam, since a step's products need their whole size in it, which can give a false lack of growth. Growth can be very sensitive to those sizes: making one residue 7% smaller cut one cycle's a hundredfold, and giving fragments that differ only in H their own sizes, in place of one, moved some onsets by over 200 K, in several functionals alike. Growth counts as the film's where it's near its composition, the precursor doesn't go on depositing with its residues, and no one foreign solid stays favoured, with over one atom a nm² of its foreign elements on the face, through all the doses (in unlimited growth, the precursor's) of the last cycle, or of most of the last ones where they swing. One usually is after some dose, so a real film may be impure. Growth doesn't count as self-limited where a longer dose of the precursor, or of a co-reactant with Al or Zn, was found to raise the deposit steeply, to several layers. All four functionals put every checked deposition from a halide, a carbonyl or RuO4 too far uphill, by about half of its enthalpy's mean size, so a lack of growth, or etching, may be false even where they agree. This model missed our pass mark against published processes (70% of each outcome right, and temperatures within 50 K, better than guessing their median and 75% in order). So did an earlier version, whose cases guided its changes. It ran at its own doses, on flat faces, and is fitted to no case, but wasn't built blind to any. Growth counted, self-limited or not, at any temperature that the paper tried, unless one foreign solid stayed favoured. The figures are rev-vdW-DF2's. Its new cases are too few for a pass. Of 6 processes that grew the metal, it grew it in 3, but all of those are just old cases with one more dose. In 6 that grew an oxide or a nitride, it grew no metal, but nothing else either. For 7 precursors, its temperatures of decomposition were a mean 219 K from the published ones (42% of the absolute temperature; +162 K with its sign), or 120 K (23%; +40 K) if their carbon can become graphite, against 85 K for guessing their median. Many of the published ones are only upper bounds, and one is disputed. On the old cases, which are no test of the changes, it grew the metal in 19 of the 24 that did (RPBE in 4, and rev-vdW-DF2 in 2 if every adsorbate crowds every other), and wrongly in 3 of the 11 that didn't. It was off by 78 K (16%; +58 K) in 18 lowest reported temperatures of growth, against 47 K for guessing, and by 267 K (50%; +255 K) in 8 of decomposition, or 126 K (24%; +37 K) with graphite, against 86 K. Temperatures outside 50 to 650 °C count as those ends, and without graphite 9 of the 15 precursors didn't decompose below 650 °C. Most of the processes that grew the metal burn the ligands of Ru, Rh or Ir, and none confirms the model's growth from a chloride, or of a silicide or an aluminide. The model also missed our pass mark on published processes for Co, Cu, Ni, Pt, W and four nitrides, with no silicide or aluminide among them. They were listed beforehand, but the model was then changed after runs on closely related cycles, and a few weren't calculated. In rev-vdW-DF2 it grew the metal in 13 of 15 that did (7 if every adsorbate crowds every other, and 4 in RPBE), though two of those were only a Cu precursor's own decomposition. The count stayed at 13 until more of nitrogen's steps were added, which made it 14, but that came after these results had been seen, so the gain is no test. It grew the metal in just 2 of 12 more that had been set aside as poorer tests. It grew a conducting nitride in 2 of 10 that did, and only from 450 °C. Of 28 that gave an oxide, another nitride or nothing, it wrongly grew the conductor in 11 (4 with that crowding), and nothing in 14. With O₂ or O₃ as the only co-reactant, all 12 processes of Co, Cu, Ni and W really gave oxides, but it gave the metal in 7. It was off by a mean 122 K (23% of the absolute temperature; +89 K with its sign) in 11 lowest reported temperatures of growth, most of all on the nitrides, against 79 K for guessing their median. In 11 temperatures of decomposition, many only bounds and none on Cu or Ni, it was off by 264 K (51%; +264 K), or 135 K (26%; +84 K) with graphite, against 66 K. Those figures count as 650 °C the 2 that didn't grow below that, and the 7 that didn't decompose (1 with graphite)."], "members": [{"member": "RuAl(100)", "note": "None up to 923 K in r²SCAN+rVV10 and RPBE. With shared crowding, none. At 300 °C rev-vdW-DF2 favours solid AlF3 after RuF5, by 1.85 eV an atom; and C after Al(CH3)3, by 1.00 eV an atom; and C after H2, by 0.83 eV an atom. The model keeps such atoms on top, for another dose to remove, so a real film may be less pure, or that solid. AlF or AlF3 or RuF4 (which is assumed to be as volatile as RhF4) leaves as fast as its vapour pressure in the model allows at 375 to 475 °C in rev-vdW-DF2; 150 to 175, 225 and 475 to 650 °C in r²SCAN+rVV10; 150 to 200 and 400 to 550 °C in optB88-vdW. That rate is an upper bound, and the pressure can be several powers of ten off, so any etching, onset or end of growth there is unsure. In rev-vdW-DF2 at 300 °C more of the metal goes into Ru2Al3 than into RuAl. It counts as the film because the whole deposit is within 9 at.% of its composition. At 400 °C in rev-vdW-DF2; 400 °C in optB88-vdW the cycles don't settle, but swing, and their mean is given. Such swings need the model's uniform layer, and may not be real. In rev-vdW-DF2 at 300 to 400 °C a dose converts or removes nearly all of the main solid in the one layer within reach, so with a deeper reach it might go on. Near or below the simulated amounts of F*, DFT's layers rebuild the face or react, so their saturation is unsure, and a real face may go on reacting.", "rev-vdW-DF2": 573.0, "optB88-vdW": 548.0}, {"member": "RuAl(110)", "note": "None up to 923 K in rev-vdW-DF2, optB88-vdW and RPBE. The cycles already deposit from 548 K in RPBE (solid C), and only the favouring of that solid keeps this from counting. How much of it would form wasn't calculated. AlF or AlF3 or RuF4 (which is assumed to be as volatile as RhF4) leaves as fast as its vapour pressure in the model allows at 100 to 125 and 325 to 500 °C in rev-vdW-DF2; 175 to 200 and 425 to 650 °C in r²SCAN+rVV10; 150 to 175, 325 to 350 and 425 to 550 °C in optB88-vdW; 150 to 200 °C in RPBE. That rate is an upper bound, and the pressure can be several powers of ten off, so any etching, onset or end of growth there is unsure. At 375 to 400 °C in r²SCAN+rVV10; 150 °C in RPBE the cycles don't settle, but swing, and their mean is given. Such swings need the model's uniform layer, and may not be real. In rev-vdW-DF2 at 325 and 375 to 400 °C a dose converts or removes nearly all of the main solid in the one layer within reach, so with a deeper reach it might go on.", "r²SCAN+rVV10": 648.0}]}, {"quantity": "the width of the film's window of self-limited growth up to 400 °C, in K (25 for each temperature in it)", "methods_and_checks": ["Our own mean-field simulations of thermal ALD on one face of the film, every 25 °C from 50 to 650 °C, with rate constants from plane-wave DFT: rev-vdW-DF2's structures and vibrations, and each functional's single points. Doses are 10 Pa of the precursor for 2 s and 100 Pa of each co-reactant for 10 s. optB88-vdW is close kin to rev-vdW-DF2, and RPBE has no dispersion, which can give a molecule a false barrier to landing. The model has only the film's own surface and buries free carbon only where a quantity says so, so it can miss the decomposition that ends a real window. It assumes that by-products never return, so that an uphill cycle can run, that a dose of Si or B limits itself, and that just one layer of a compound film can react in a cycle, and mixes freely. It also assumes that H and a co-reactant's own species don't crowd the precursor's, though in DFT's layers they do. Many windows rest on that, so a note gives rev-vdW-DF2's value with shared crowding where it differs. Each cycle has its own list of steps, whose choice can change a carbon-bearing precursor's growth hundreds of times, and decide whether there is any. A full layer can jam, since a step's products need their whole size in it, which can give a false lack of growth. Growth can be very sensitive to those sizes: making one residue 7% smaller cut one cycle's a hundredfold, and giving fragments that differ only in H their own sizes, in place of one, moved some onsets by over 200 K, in several functionals alike. Growth counts as the film's where it's near its composition, the precursor doesn't go on depositing with its residues, and no one foreign solid stays favoured, with over one atom a nm² of its foreign elements on the face, through all the doses (in unlimited growth, the precursor's) of the last cycle, or of most of the last ones where they swing. One usually is after some dose, so a real film may be impure. Growth doesn't count as self-limited where a longer dose of the precursor, or of a co-reactant with Al or Zn, was found to raise the deposit steeply, to several layers. All four functionals put every checked deposition from a halide, a carbonyl or RuO4 too far uphill, by about half of its enthalpy's mean size, so a lack of growth, or etching, may be false even where they agree. This model missed our pass mark against published processes (70% of each outcome right, and temperatures within 50 K, better than guessing their median and 75% in order). So did an earlier version, whose cases guided its changes. It ran at its own doses, on flat faces, and is fitted to no case, but wasn't built blind to any. Growth counted, self-limited or not, at any temperature that the paper tried, unless one foreign solid stayed favoured. The figures are rev-vdW-DF2's. Its new cases are too few for a pass. Of 6 processes that grew the metal, it grew it in 3, but all of those are just old cases with one more dose. In 6 that grew an oxide or a nitride, it grew no metal, but nothing else either. For 7 precursors, its temperatures of decomposition were a mean 219 K from the published ones (42% of the absolute temperature; +162 K with its sign), or 120 K (23%; +40 K) if their carbon can become graphite, against 85 K for guessing their median. Many of the published ones are only upper bounds, and one is disputed. On the old cases, which are no test of the changes, it grew the metal in 19 of the 24 that did (RPBE in 4, and rev-vdW-DF2 in 2 if every adsorbate crowds every other), and wrongly in 3 of the 11 that didn't. It was off by 78 K (16%; +58 K) in 18 lowest reported temperatures of growth, against 47 K for guessing, and by 267 K (50%; +255 K) in 8 of decomposition, or 126 K (24%; +37 K) with graphite, against 86 K. Temperatures outside 50 to 650 °C count as those ends, and without graphite 9 of the 15 precursors didn't decompose below 650 °C. Most of the processes that grew the metal burn the ligands of Ru, Rh or Ir, and none confirms the model's growth from a chloride, or of a silicide or an aluminide. The model also missed our pass mark on published processes for Co, Cu, Ni, Pt, W and four nitrides, with no silicide or aluminide among them. They were listed beforehand, but the model was then changed after runs on closely related cycles, and a few weren't calculated. In rev-vdW-DF2 it grew the metal in 13 of 15 that did (7 if every adsorbate crowds every other, and 4 in RPBE), though two of those were only a Cu precursor's own decomposition. The count stayed at 13 until more of nitrogen's steps were added, which made it 14, but that came after these results had been seen, so the gain is no test. It grew the metal in just 2 of 12 more that had been set aside as poorer tests. It grew a conducting nitride in 2 of 10 that did, and only from 450 °C. Of 28 that gave an oxide, another nitride or nothing, it wrongly grew the conductor in 11 (4 with that crowding), and nothing in 14. With O₂ or O₃ as the only co-reactant, all 12 processes of Co, Cu, Ni and W really gave oxides, but it gave the metal in 7. It was off by a mean 122 K (23% of the absolute temperature; +89 K with its sign) in 11 lowest reported temperatures of growth, most of all on the nitrides, against 79 K for guessing their median. In 11 temperatures of decomposition, many only bounds and none on Cu or Ni, it was off by 264 K (51%; +264 K), or 135 K (26%; +84 K) with graphite, against 66 K. Those figures count as 650 °C the 2 that didn't grow below that, and the 7 that didn't decompose (1 with graphite)."], "members": [{"member": "RuAl(100)", "note": "With shared crowding, 0 K. At 300 °C rev-vdW-DF2 favours solid AlF3 after RuF5, by 1.85 eV an atom; and C after Al(CH3)3, by 1.00 eV an atom; and C after H2, by 0.83 eV an atom. The model keeps such atoms on top, for another dose to remove, so a real film may be less pure, or that solid. AlF or AlF3 or RuF4 (which is assumed to be as volatile as RhF4) leaves as fast as its vapour pressure in the model allows at 375 to 475 °C in rev-vdW-DF2; 150 to 175, 225 and 475 to 650 °C in r²SCAN+rVV10; 150 to 200 and 400 to 550 °C in optB88-vdW. That rate is an upper bound, and the pressure can be several powers of ten off, so any etching, onset or end of growth there is unsure. In rev-vdW-DF2 at 300 °C more of the metal goes into Ru2Al3 than into RuAl. It counts as the film because the whole deposit is within 9 at.% of its composition. At 400 °C in rev-vdW-DF2; 400 °C in optB88-vdW the cycles don't settle, but swing, and their mean is given. Such swings need the model's uniform layer, and may not be real. In rev-vdW-DF2 at 300 to 400 °C a dose converts or removes nearly all of the main solid in the one layer within reach, so with a deeper reach it might go on. Near or below the simulated amounts of F*, DFT's layers rebuild the face or react, so their saturation is unsure, and a real face may go on reacting.", "rev-vdW-DF2": 25.0, "r²SCAN+rVV10": 0.0, "RPBE": 0.0}, {"member": "RuAl(110)", "note": "AlF or AlF3 or RuF4 (which is assumed to be as volatile as RhF4) leaves as fast as its vapour pressure in the model allows at 100 to 125 and 325 to 500 °C in rev-vdW-DF2; 175 to 200 and 425 to 650 °C in r²SCAN+rVV10; 150 to 175, 325 to 350 and 425 to 550 °C in optB88-vdW; 150 to 200 °C in RPBE. That rate is an upper bound, and the pressure can be several powers of ten off, so any etching, onset or end of growth there is unsure. At 375 to 400 °C in r²SCAN+rVV10; 150 °C in RPBE the cycles don't settle, but swing, and their mean is given. Such swings need the model's uniform layer, and may not be real. In rev-vdW-DF2 at 325 and 375 to 400 °C a dose converts or removes nearly all of the main solid in the one layer within reach, so with a deeper reach it might go on.", "rev-vdW-DF2": 0.0, "r²SCAN+rVV10": 0.0, "optB88-vdW": 0.0, "RPBE": 0.0}]}]}